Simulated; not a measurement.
{"reaction": "Ni(tmeda)Cl2 + SiH2 → Ni(SiH2Cl)(tmeda)Cl", "what": "Insertion in the gas: SiH2 inserts into the Ni–Cl bond.", "abbreviations": {"tmeda": "tetramethylethylenediamine, C6H16N2"}, "about": "One reaction of two uncharged molecules in the gas. The first is a precursor for atomic layer or chemical vapour deposition, a fragment of one or the product of its earlier exchanges, and the other a co-reactant, etchant, by-product or radical that it may meet. Such reactions run where doses overlap, and are only analogues of those on a surface. The reaction was listed by rule, so the same pair may react faster in another way, and its molecules may never have been made. Each is taken as a monomer, though some, such as BH3 and many of Al's, dimerise. Formulas show which atoms are joined, and no multiple bonds.", "method": {"program": "PySCF 2.15.1, in Gaussian basis sets with density fitting. Elements beyond Kr have scalar-relativistic core potentials, and lighter ones no relativity.", "search": "The learned potential OrbMol-v2 searched each molecule's shapes, conformers and spins. It sought the path from random guesses with the bonds half made, and by drawing the free molecules together, and followed each saddle down on both sides. Isomers of one complex are taken to interconvert freely.", "structures": "The lowest few forms of each molecule and the lowest path's saddles were relaxed in ωB97X-D3(BJ), in def2-TZVP with def2-SVP on C and H. So were that path's intermediates, and the reactants' complex and the deepest one where the potential binds them by over 34 kJ/mol, in one whole spin. That functional also gave the harmonic vibrations (by finite differences), the dipoles, the Mayer bond orders and the Hirshfeld charges, whose free atoms are spherical, spin-restricted Hartree–Fock ones. A structure that is marked as repeated is ωB97X-V's instead, as are its vibrations.", "energies": "Single points on those structures in def2-TZVPD, with no counterpoise correction. ωB97M-V is the main method, and each molecule has the spin that is lowest in it. Open shells are unrestricted, and so is a singlet saddle, pair's complex or molecule with a partly filled d shell, where ωB97X-D3(BJ) finds that lower. Those states were tested for stability only in that functional, from which the others start. The d⁰ molecules of Cr, Ru and Os were tested too, unless a doubt says otherwise, but are taken as open shells only where all four functionals prefer that by 8 kJ/mol or more, since exact exchange favours it. Other singlet molecules are restricted and untested. r²SCAN has no exact exchange, and usually puts barriers too low. Spin–orbit coupling is left out, but for the levels of free O, OH and halogen atoms, which are from separate first-order PBE0 runs in our DFT code.", "thermal_terms": "Ideal gases at 1 bar, of rigid rotors with unscaled harmonic vibrations, each in one conformer. The entropy of modes under about 100 cm⁻¹ is damped by Grimme's formula. All the methods share these terms.", "rates": "Transition-state theory from the free reactants over each saddle, with Eckart's tunnelling. That is in series with their meeting, as hard spheres 5 Å across, and with the products' parting, by detailed balance with such a meeting (or for a single product, with its falling apart at kT/h). They're forward rates, in the limit of high pressure, with any complex in a steady state. An error of 10 kJ/mol changes one eightfold at 300 °C. The shared entropies' error can be tenfold too, and isn't in the spread."}, "known_errors": ["Against measurements on small molecules, ωB97M-V missed three of our five marks. Its reaction enthalpies are off by 7 kJ/mol on average (8%) in 27 cases with no transition metal, which passed, and by 20 (24%) in 14 with one, which missed. Its 16 rates of abstraction are off threefold on average, which passed. Its 12 other rates are off twentyfold, and their changes between like cases by 106%, which missed. The worst are its only two of transition metals: Ti(NMe2)4 with NH3 is ten million times too slow, for no known reason, and Fe(CO)4 with H2, which changes spin, 20,000 times too fast. Its 20 activation energies are off by 7 kJ/mol (42%), which missed. In that order CCSD(T), which lacks that Ti case, is off by 6%, 16%, elevenfold, eightfold and 21%. Four more cases have no calculated rate. Nearly all the rates are of silanes and germanes, and none is of Mo, W, Ru, Rh or Ir, nor of an exchange between centres, a silylation, an addition to an oxo or a transfer of O.", "In 47 random cases with a rate, most of them small, a separate search from other random starts gave one over ten times higher in 1 (2%), by 300,000 times, and over ten times lower in 2.", "DFT refines only the potential's lowest saddle for a stage, unless that fails. "], "molecules": {"Ni(tmeda)Cl2": {"spin": "triplet", "reacting_bonds": ["Ni–Cl 2.21 Å, order 0.83"], "charges_e": ["Ni +0.28"], "dipole_D": 8.09, "symmetry_number": 2}, "SiH2": {"spin": "singlet", "dipole_D": 0.27, "symmetry_number": 2}, "Ni(SiH2Cl)(tmeda)Cl": {"spin": "singlet", "other_spins_over_it_kJ_mol": {"triplet": {"ωB97M-V": 10.7, "PW6B95-D3(BJ)": 15.7, "PBE0-D3(BJ)": 8.2, "r²SCAN-D4": 29.6}}, "reacting_bonds": ["Ni–Si 2.22 Å, order 0.96", "Si–Cl 2.15 Å, order 0.88"], "charges_e": ["Ni -0.03", "Si +0.15"], "dipole_D": 9.9, "symmetry_number": 1}}, "the_parted_bond_in_the_product": "Ni–Cl 3.73 Å, order 0.03", "reaction_enthalpy_at_298_K_kJ_mol": {"ωB97M-V": -199.3, "PW6B95-D3(BJ)": -216.3, "PBE0-D3(BJ)": -220.5, "r²SCAN-D4": -253.6, "range": "54.3 kJ/mol, 24% of their mean size", "signs": "agree"}, "of_which_zero_point_kJ_mol": 19.7, "reaction_entropy_at_298_K_J_mol_K": -182.0, "ωB97M-V_reaction_free_energy_at_1_bar_kJ_mol": {"100 °C": -131.2, "200 °C": -112.8, "300 °C": -94.5, "400 °C": -76.3}, "paths": [{"whole_spin": "singlet", "tries": 88, "path": "The lowest found. A lower one may exist.", "stages": [{"repeated": "So it was repeated in ωB97X-V, which gave any structure and vibrations here.", "no_barrier": "On the potential the free reactants can fall together into the product with no barrier. ωB97X-V single points at 26 places on that approach, from +71 to -220 kJ/mol over those molecules in their lowest spins (with the zero of the first run), show none over 4 kJ/mol, though one between two of them wouldn't show, and that functional and basis tend to bind more than ωB97M-V does."}]}, {"whole_spin": "triplet", "tries": 88, "path": "The lowest found. A lower one may exist.", "stages": [{"no_barrier": "On the potential the free reactants can fall together into the product with no barrier. ωB97X-D3(BJ) single points at 25 places on that approach, from -14 to -233 kJ/mol over those molecules in their lowest spins, show none over 4 kJ/mol, though one between two of them wouldn't show, and that functional and basis tend to bind more than ωB97M-V does."}], "lowest_complexes_found": [{"what": "the reactants' complex", "enthalpy_over_the_free_reactants_at_298_K_kJ_mol": {"ωB97M-V": -114.2, "PW6B95-D3(BJ)": -128.1, "PBE0-D3(BJ)": -128.6, "r²SCAN-D4": -137.0, "range": "22.8 kJ/mol, 18% of their mean size", "signs": "agree"}, "entropy_at_298_K_J_mol_K": -163.4, "parting": ["Ni–Cl 2.37 Å, order 0.48"], "forming": ["Ni–Si 2.84 Å, order 0.26", "Si–Cl 2.30 Å, order 0.65"], "other_bonds_between_the_two": ["Ni–H 1.77 Å, order 0.30"], "charge_on_the_first_reactants_atoms_e": 0.18, "spin_on_them": 1.9}]}], "rates": {"whole_spin": "singlet", "no_saddle": "The methods enter only by the reaction's free energy, so their agreement says nothing of the rate's error.", "°C": [100, 200, 300, 400], "log10_rate_constant_cm3_per_molecule_and_s": {"hard spheres": [-9.4, -9.3, -9.3, -9.2]}, "ωB97M-V_log10_chance_per_collision": [0.0, 0.0, 0.0, 0.0], "ωB97M-V_limited_at_300_°C_by": "the reactants' meeting, so this is only a ceiling, and the need to line up can make the real rate far lower"}, "doubts": ["A single product has to lose its energy in collisions, so at a reactor's low pressure the rate can be far lower, or the product may fall apart in another way.", "Some of these results are doubtful; see the notes after them."], "notes_on_the_results": {"doubts": ["The rate is the singlet path's, which the reactants in their lowest spins can reach only by a change of spin. That crossing wasn't calculated, and can make it far slower."]}, "run_times": ["search over shapes, conformers and spins, with the learned potential OrbMol-v2, 2 runs (27 to 30 atoms): 150 to 235 s each on 16 vCPUs (AMD EPYC).", "ωB97X-D3(BJ) relaxations and vibrations, and single points in four functionals, in PySCF, 2 runs (27 to 30 atoms): 5,583 to 6,681 s each on 16 vCPUs (Intel Xeon).", "search over shapes, conformers and spins, with the learned potential OrbMol-v2 (3 atoms): 13 s on 4 vCPUs (Intel Xeon).", "ωB97X-D3(BJ) relaxations and vibrations, and single points in four functionals, in PySCF (3 atoms): 13 s on 4 vCPUs (AMD EPYC).", "search for a reaction's path, with the learned potential OrbMol-v2, 2 runs (30 atoms): 667 to 1,221 s each on 16 vCPUs (AMD EPYC, Intel Xeon).", "ωB97X-D3(BJ) single points along a path, and a saddle search from its top, in PySCF (30 atoms): 29,567 s on 16 vCPUs (AMD EPYC).", "ωB97X-V single points along a path, in PySCF (30 atoms): 6,504 s on 32 vCPUs (Intel Xeon).", "ωB97X-D3(BJ) single points along a path, in PySCF (30 atoms): 7,335 s on 16 vCPUs (AMD EPYC).", "ωB97X-D3(BJ) relaxation of a complex, its vibrations, and single points in four functionals, in PySCF (30 atoms): 10,030 s on 16 vCPUs (Intel Xeon)."]}